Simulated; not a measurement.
{"series": "Adsorption of H2S and the thiols, RSH, on amorphous Si₃N₄ with 4.3 NH₂ and 4.3 NH per nm², beyond DFT", "what_changes": "the group R", "about": "These values are gathered from the members' own records, and the series may have further members that aren't given here. A pair of members is compared in the methods that have both. The methods disagree on it if two put it in opposite orders, each by more than any stated margin, and it's otherwise too close to tell if one is within that margin. Signs are counted likewise. A percentage is null where the mean size is within the margin. Agreement between methods doesn't show that they're right.", "quantities": [{"quantity": "adsorption energy, in eV", "methods_and_checks": ["Plane-wave PAW DFT, with one adsorbate in a periodic slab's cell. A learned potential proposed the poses, r²SCAN+rVV10 relaxed the best, and the other functionals took its lowest structure, which they relaxed again on metals and left as it was elsewhere, so another form may be lower in them. Each value is for the lowest structure found in which the adsorbate stays whole, counted from the clean slab and the free adsorbate, and is negative for binding. A member that reacted in every start, or in effect in its lowest structure, is missing. Reactions weren't searched for and no barrier was calculated, so a member with no remark on a lower product may be only metastable too. Members can also differ in their cell, as each one's coverage shows, and unlike surfaces in their slab's thickness and in how fully they're ended. The methods beyond DFT are single points on r²SCAN+rVV10's structures. The RPA takes the whole slab and PBEsol's orbitals, and rSE adds renormalised single excitations. A CCSD(T)-corrected value is RPA+rSE's on the slab, or failing that r²SCAN+rVV10's, plus CCSD(T)'s difference from it on a capped cluster."], "members": [{"member": "H2S", "note": "0.9 per nm²; hydrogen-bonded; counted from a metastable form of the clean slab; in r²SCAN+rVV10 its class is unchecked against measurements; in CCSD(T) its class is unchecked against measurements", "CCSD(T)-corrected": -0.41, "RPA+rSE": -0.43, "RPA": -0.32, "r²SCAN+rVV10": -0.53, "rev-vdW-DF2": -0.49, "RPBE-D3": -0.54, "HSE06-D3": -0.61, "ωB97M-V": -0.45}, {"member": "EtSH", "note": "0.9 per nm²; hydrogen-bonded; counted from a metastable form of the clean slab; in r²SCAN+rVV10 its class is unchecked against measurements; in CCSD(T) its class is unchecked against measurements", "CCSD(T)-corrected": -0.56, "RPA+rSE": -0.59, "RPA": -0.45, "r²SCAN+rVV10": -0.67, "rev-vdW-DF2": -0.62, "RPBE-D3": -0.68, "HSE06-D3": -0.76, "ωB97M-V": -0.65}], "agreement": {"margin": 0.05, "all methods": {"on_each_member's_sign": {"agree": 2, "disagree": 0}, "on_each_pair's_order": {"agree": 1, "disagree": 0}}, "RPA+rSE against CCSD(T)-corrected": {"on_each_member's_sign": {"agree": 2, "disagree": 0}, "on_each_pair's_order": {"agree": 1, "disagree": 0}, "mean_difference": -0.025, "mean_absolute_difference_as_percent_of_the_mean_size": 5.2, "mean_absolute_difference_in_changes_between_members_as_percent_of_their_mean_size": 6.7}, "RPA against CCSD(T)-corrected": {"on_each_member's_sign": {"agree": 2, "disagree": 0}, "on_each_pair's_order": {"agree": 1, "disagree": 0}, "mean_difference": 0.1, "mean_absolute_difference_as_percent_of_the_mean_size": 20.6, "mean_absolute_difference_in_changes_between_members_as_percent_of_their_mean_size": 13.3}, "r²SCAN+rVV10 against CCSD(T)-corrected": {"on_each_member's_sign": {"agree": 2, "disagree": 0}, "on_each_pair's_order": {"agree": 1, "disagree": 0}, "mean_difference": -0.115, "mean_absolute_difference_as_percent_of_the_mean_size": 23.7, "mean_absolute_difference_in_changes_between_members_as_percent_of_their_mean_size": 6.7}, "rev-vdW-DF2 against CCSD(T)-corrected": {"on_each_member's_sign": {"agree": 2, "disagree": 0}, "on_each_pair's_order": {"agree": 1, "disagree": 0}, "mean_difference": -0.07, "mean_absolute_difference_as_percent_of_the_mean_size": 14.4, "mean_absolute_difference_in_changes_between_members_as_percent_of_their_mean_size": 13.3}, "RPBE-D3 against CCSD(T)-corrected": {"on_each_member's_sign": {"agree": 2, "disagree": 0}, "on_each_pair's_order": {"agree": 1, "disagree": 0}, "mean_difference": -0.125, "mean_absolute_difference_as_percent_of_the_mean_size": 25.8, "mean_absolute_difference_in_changes_between_members_as_percent_of_their_mean_size": 6.7}, "HSE06-D3 against CCSD(T)-corrected": {"on_each_member's_sign": {"agree": 2, "disagree": 0}, "on_each_pair's_order": {"agree": 1, "disagree": 0}, "mean_difference": -0.2, "mean_absolute_difference_as_percent_of_the_mean_size": 41.2, "mean_absolute_difference_in_changes_between_members_as_percent_of_their_mean_size": 0.0}, "ωB97M-V against CCSD(T)-corrected": {"on_each_member's_sign": {"agree": 2, "disagree": 0}, "on_each_pair's_order": {"agree": 1, "disagree": 0}, "mean_difference": -0.065, "mean_absolute_difference_as_percent_of_the_mean_size": 13.4, "mean_absolute_difference_in_changes_between_members_as_percent_of_their_mean_size": 33.3}}}]}